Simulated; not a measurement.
{"formula": "Y12SnSi4S28", "space_group": "P1", "property": "elastic stiffness", "method": {"name": "r²SCAN, from the stresses under strains of about 1% with the atoms relaxed, at 0 K", "program": "dft", "known_error": "In our tests of r²SCAN on semiconductors and insulators without moments, the bulk modulus was typically 6% from the measured one (167 crystals), and the shear modulus 4%, mostly too high (57)."}, "notes": ["The constants are the independent ones, in Voigt's notation, with x along a and y in the plane of a and b.", "The first three moduli are a polycrystal's, as Hill's means of Reuss's and Voigt's bounds, and they give the sound speeds and the Debye temperature. The hydrostatic bulk modulus is a single crystal's, in the limit of zero pressure. The minimum conductivity is Cahill's estimate of what vibrations alone would carry in the same solid fully disordered, at high temperature, and isn't the crystal's.", "An elastically stable crystal can still have unstable vibrations.", "The values leave out spin–orbit coupling.", "The remaining notes are on the crystal's structure and ground state.", "The gap in r²SCAN is typically 20 to 30% too narrow, by our tests."], "values": {"bulk_modulus_GPa": 68.7, "shear_modulus_GPa": 33.3, "young_modulus_GPa": 85.9, "poisson_ratio": 0.29, "elastically_stable": true, "elastic_constants_GPa": {"C11": 114, "C12": 53.9, "C13": 43.8, "C22": 86.9, "C23": 54.8, "C33": 114, "C44": 42.4, "C55": 35.6, "C66": 41.6, "C14": 2.9, "C15": -0.2, "C16": 1.9, "C24": -0.4, "C25": -0.1, "C26": -0.1, "C34": -3.3, "C35": -0.2, "C36": -2.1, "C45": -1.7, "C46": 0.0, "C56": 2.7}, "density_g_per_cm3": 3.79, "hydrostatic_bulk_modulus_GPa": 68.4, "bulk_modulus_bounds_GPa": [68.4, 69.0], "shear_modulus_bounds_GPa": [31.7, 34.8], "universal_anisotropy_index": 0.49, "bulk_over_shear_modulus": 2.06, "young_moduli_along_x_y_z_GPa": [79.4, 49.5, 78.3], "linear_compressibilities_along_x_y_z_per_TPa": [4.19, 6.32, 4.12], "longitudinal_sound_speed_km_per_s": 5.46, "transverse_sound_speed_km_per_s": 2.96, "mean_sound_speed_km_per_s": 3.31, "debye_temperature_K": 355, "minimum_lattice_thermal_conductivity_W_per_m_K": 0.82}, "structure": {"cell": {"a": 9.852, "b": 11.456, "c": 11.383, "alpha": 120.12, "beta": 115.61, "gamma": 90.01}, "sites": [["Y", "1a", 0, 0, 0], ["Y", "1a", -0.0003, 0.5346, 0.02], ["Y", "1a", 0.0909, 0.821, 0.5885], ["Y", "1a", 0.1038, 0.3024, 0.6087], ["Y", "1a", 0.2135, 0.9355, 0.3634], ["Y", "1a", 0.2386, 0.4638, 0.3782], ["Y", "1a", 0.5014, 0.0505, 0.1004], ["Y", "1a", 0.5195, 0.5811, 0.112], ["Y", "1a", 0.6417, 0.211, 0.8691], ["Y", "1a", 0.6484, 0.6973, 0.8915], ["Y", "1a", 0.7305, 0.5067, 0.4656], ["Y", "1a", 0.7418, 0.9831, 0.457], ["Sn", "1a", 0.8707, 0.2287, 0.2383], ["Si", "1a", 0.2014, 0.7518, 0.8961], ["Si", "1a", 0.2056, 0.2632, 0.9161], ["Si", "1a", 0.536, 0.3427, 0.5693], ["Si", "1a", 0.5367, 0.8466, 0.5737], ["S", "1a", 0.0199, 0.4698, 0.4844], ["S", "1a", 0.0354, 0.0056, 0.503], ["S", "1a", 0.1233, 0.1594, 0.3305], ["S", "1a", 0.1251, 0.6667, 0.336], ["S", "1a", 0.2014, 0.5718, 0.9019], ["S", "1a", 0.2044, 0.0759, 0.9092], ["S", "1a", 0.2805, 0.9379, 0.1245], ["S", "1a", 0.2931, 0.453, 0.1408], ["S", "1a", 0.3388, 0.7831, 0.807], ["S", "1a", 0.3552, 0.2986, 0.8387], ["S", "1a", 0.3914, 0.4565, 0.6531], ["S", "1a", 0.3963, 0.9648, 0.6596], ["S", "1a", 0.451, 0.8047, 0.3459], ["S", "1a", 0.4511, 0.3054, 0.3426], ["S", "1a", 0.5314, 0.1546, 0.56], ["S", "1a", 0.5417, 0.6672, 0.5834], ["S", "1a", 0.6071, 0.8225, 0.1408], ["S", "1a", 0.6246, 0.3, 0.1414], ["S", "1a", 0.7096, 0.4898, 0.9823], ["S", "1a", 0.7093, 0.9869, 0.9843], ["S", "1a", 0.7628, 0.4869, 0.7103], ["S", "1a", 0.7643, 0.9914, 0.7161], ["S", "1a", 0.7739, 0.6973, 0.3974], ["S", "1a", 0.7754, 0.1937, 0.3983], ["S", "1a", 0.9631, 0.787, 0.0718], ["S", "1a", 0.9673, 0.2744, 0.0883], ["S", "1a", 0.9775, 0.2671, 0.7765], ["S", "1a", 0.9766, 0.7544, 0.7484]], "relaxed_in": "r²SCAN", "starting_structure": "a guess, made by putting other elements into another crystal's structure, and relaxing or resizing it with learned potentials"}, "ground_state": {"method": "r²SCAN", "program": "dft", "energy_above_hull_meV_per_atom": 5, "magnetic_order": "none"}, "run_times": {"this_property": ["r²SCAN relaxation in a fixed cell for the elastic constants, 13 runs (45 atoms, 3×3×3 k-mesh): from 83 s (4 steps) to 3.2 min (5 steps) on 16 vCPUs (Intel Xeon), summing to 28 min."]}}